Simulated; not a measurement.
{"formula": "Ca2Cu4In3", "space_group": "Cmce", "property": "plasma frequency and Fermi velocity", "method": {"name": "r²SCAN", "program": "The DFT code and BoltzTraP2 26.3.1", "known_error": "In our tests on 28 metals, its plasma frequencies missed the measured ones by 13% in the median and were mostly too high, most of all in the magnets Fe and FeSn, at 1.7 and 2.6 times the measured."}, "notes": ["BoltzTraP2 interpolated the bands from 5018 irreducible k-points. The sums over the Fermi surface are at 300 K, without spin–orbit coupling. The plasma frequency is Drude's, unscreened. All electrons are taken to have one mean free path λ, which isn't calculated. Correlations that make electrons heavier are left out."], "caution": "The crystal's structure or ground state is in some doubt; see the notes after the results.", "values": {"plasma_frequency_eV": 4.45, "rms_fermi_velocity_1e5_m_per_s": 6.27, "resistivity_times_mean_free_path_1e-16_ohm_m2": 16.5, "lowest_plasma_frequency_eV": 4.3, "highest_plasma_frequency_eV": 4.59, "resistivity_times_mean_free_path_along_best_axis_1e-16_ohm_m2": 16.1, "resistivity_times_mean_free_path_along_worst_axis_1e-16_ohm_m2": 17.4}, "structure": {"cell": {"a": 5.972, "b": 16.802, "c": 7.055}, "sites": [["Ca", "8f", 0, 0.0986, 0.4039], ["Cu", "8e", 0.25, 0.42, 0.25], ["Cu", "8f", 0, 0.1575, -0.0071], ["In", "4a", 0, 0, 0], ["In", "8e", 0.25, 0.2568, 0.25]], "relaxed_in": "r²SCAN", "starting_structure": "a guess, made by putting other elements into a known structure and scaling its cell"}, "ground_state": {"method": "r²SCAN", "program": "dft", "energy_above_hull_meV_per_atom": 115, "magnetic_order": "none"}, "notes_on_the_results": {"notes": ["The plasma frequency is 4.59 eV along b, 4.45 along c and 4.30 along a, with a root mean square of 4.45. On their own k-mesh, these sums have 0.38 states per eV and atom at the Fermi level.", "The resistivity times λ is 16.1 × 10⁻¹⁶ Ω m² along b, 16.2 along c and 17.4 along a, with a harmonic mean of 16.5.", "The remaining notes are on the crystal's structure and ground state.", "The crystal's relaxation moved far from the starting structure."]}, "run_times": {"this_property": ["r²SCAN single point with band energies, 19 runs (18 atoms, 144 k-points): from 35 s to 2.9 min (both of those: bands at 612 k-points) on 16 vCPUs, summing to 28 min.", "BoltzTraP2, band interpolation and Boltzmann transport, 5 runs (18 atoms, 8 bands): from 4 s (50 irreducible k-points) to 20 s (1,836 irreducible k-points) on 4 vCPUs (AMD EPYC), summing to 45 s.", "BoltzTraP2, band interpolation and Boltzmann transport (18 atoms, 8 bands, 5,018 irreducible k-points): 73 s on 32 vCPUs (AMD EPYC).", "Together these used 8.1 vCPU-hours."]}}